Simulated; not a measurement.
{"title": "Diffusion of Br through WSi₂, as an interstitial", "series": ["Br in silicides, between the sites", "Light impurities in WSi₂, between the sites"], "method": "Plane-wave PAW DFT in VASP 6.6.1, in a neutral periodic cell of the ideal crystal, of fixed size, with no spin–orbit coupling. The supercells have no spin, though PBEsol tested the guest's main structures for a moment. The learned potentials PET-OMat-S 1.0 and PET-MAD-S 1.6 proposed structures and shaped the optimiser's steps, and give none of the values. r²SCAN relaxed them with quicker settings: a coarse 2×2×2 k-mesh, a smearing of 0.2 eV, a cutoff of 400 eV, and softer PAW datasets, some with fewer semicore shells. Those also gave the guest's force constants, by central differences with the host held still. Its final energies are single points at 500 eV, with the recommended or harder datasets, on a 4×4×4 mesh in the coarse mesh's density (Harris's energy), extrapolated from a smearing of 0.1 eV to none. For those each structure was given any symmetry that it had within 0.1 Å, and stretched to those datasets' lattice, which was relaxed at 800 eV. r²SCAN+rVV10, PBEsol and RPBE gave single points at those structures on the coarse mesh, stretched to each one's own lattice (for r²SCAN+rVV10 only to first order, by the pressure), and take r²SCAN's correction for the mesh and its force constants. Each relaxed its own gases and elements.", "search": "Between them the potentials found 24 forms and tried 123 paths. r²SCAN's runs on those that could matter numbered 38 for single points, 3 for relaxations and 7 for searches for saddles. Each new saddle that converged was followed down to its ends. Twenty random cases were searched again, harder and from another seed but with the same potentials. They gave no path that was over 0.02 eV (1%) lower. The guest may push out a host atom that stays near, but the crystal has no other defect. In a real film, grain boundaries are often much faster than the lattice.", "definitions": "A migration barrier is the highest saddle of the lowest path found on which the guest can travel without end in those directions, over its lowest form. Directions are on the conventional cell's three axes. The diffusivity is a lone interstitial's, from harmonic transition-state theory for each hop found, summed over the crystal's network of them. It counts only the guest's own vibrations, and leaves out the host's, tunnelling, recrossing, expansion, melting and changes of phase. The theory fails where a barrier is under a few kT, and an error of 0.1 eV is 0.75 decades at 400 °C. The activation energy and D₀ are those of the tangent to ln D against 1/kT. The permeability is the interstitials' steady flux times a film's thickness, with 1 bar of each named gas on one side and no guest on the other. It assumes a dilute solution, surfaces in equilibrium with the gases, and that no compound of the guest forms, so under a reactive gas it's only a coefficient, to be scaled down to the guest's real activity. A relaxation volume is the defect's swelling of the crystal at a fixed shape: the rise in the cell's pressure times its volume, over the bulk modulus for an even scaling of the perfect crystal. A free crystal's can differ much where the crystal is anisotropic or its atoms shift under pressure, and a small one even in sign. The strain energy is roughly what the even swelling would release, and hasn't been taken off.", "known_errors": "We found no sound measurement for this sort of guest and host, so these values are unchecked. In tests, a still finer mesh moved barriers by up to 0.04 eV (3%) in eight cases, harder datasets at 600 eV by up to 0.01 eV (1%) in six, and a self-consistent density by as much in five. The fine mesh's own correction can be 0.2 eV (about 10%), so the path that the coarse one chose may not be quite the lowest. The cell's size wasn't tested. Relaxation volumes come from the coarse mesh, and were up to 12% off for five interstitials, and probably about 20% for copper's vacancy, though one doubtful test gave 50%. A hop that seemed to lie well under the highest had only one single point, which can miss its top.", "doubts": ["Some of these results are doubtful; see the notes after them."], "host": {"name": "WSi₂", "structure": "tetragonal MoSi₂ type", "space_group": "I4/mmm (139)", "r²SCAN lattice constants, Å": [3.213, 3.213, 7.805], "r²SCAN bulk modulus, under a uniform stretch with no relaxation, GPa": 238, "supercell": "192 sites, about 15 Å or more from their images", "formation energy, eV per atom": {"r²SCAN": -0.3, "r²SCAN+rVV10": -0.33, "PBEsol": -0.45, "RPBE": -0.31}, "r²SCAN mean Bader charges, e": {"W": 0.08, "Si": -0.04}}, "traps": "In r²SCAN, the Si vacancy binds this guest by 7.60 eV. In r²SCAN, the W vacancy binds this guest by 6.27 eV. With vacancies in equilibrium, r²SCAN has at most about 10^-42 of the guests as interstitials at 400 °C. So a measured diffusivity would be that much lower, unless the guest moves faster with vacancies, which wasn't calculated. Such traps lower the effective diffusivity, but not the steady permeation by interstitials.", "values": {"migration barrier within the (0 0 1) plane, eV": {"static": {"r²SCAN": 1.68, "r²SCAN+rVV10": 1.69, "PBEsol": 1.46, "RPBE": 1.47}, "with zero-point energies": {"r²SCAN": 1.68, "r²SCAN+rVV10": 1.68, "PBEsol": 1.45, "RPBE": 1.46}}, "migration barrier in all three dimensions, eV": {"static": {"r²SCAN": 2.44, "r²SCAN+rVV10": 2.49, "PBEsol": 2.27, "RPBE": 2.16}, "with zero-point energies": {"r²SCAN": 2.43, "r²SCAN+rVV10": 2.48, "PBEsol": 2.26, "RPBE": 2.16}}, "agreement": "r²SCAN, r²SCAN+rVV10, PBEsol and RPBE put the lowest static barrier from 1.46 to 1.69 eV, a spread of 14% of r²SCAN's value.", "directions": "At its barrier, travel within the (0 0 1) plane is by separate channels or layers that run different ways, and one guest keeps to one of them. They meet 2.06 eV over the lowest form, in r²SCAN with the quicker settings.", "diffusivity in the fastest direction": {"direction, in r²SCAN at 400 °C": "within the (0 0 1) plane", "log₁₀ D, with D in m²/s": {"100 °C": {"r²SCAN": -29.8, "r²SCAN+rVV10": -29.8, "PBEsol": -26.8, "RPBE": -26.8}, "400 °C": {"r²SCAN": -19.6, "r²SCAN+rVV10": -19.7, "PBEsol": -18.0, "RPBE": -18.0}, "800 °C": {"r²SCAN": -14.9, "r²SCAN+rVV10": -14.9, "PBEsol": -13.9, "RPBE": -13.9}}, "activation energy at 400 °C, eV": {"r²SCAN": 1.68, "r²SCAN+rVV10": 1.69, "PBEsol": 1.46, "RPBE": 1.47}, "log₁₀ D₀ at 400 °C, with D₀ in m²/s": {"r²SCAN": -7.0, "r²SCAN+rVV10": -7.0, "PBEsol": -7.0, "RPBE": -7.0}}, "diffusivity in the slowest direction": {"direction, in r²SCAN at 400 °C": "along [0 0 1]", "log₁₀ D, with D in m²/s": {"100 °C": {"r²SCAN": -39.0, "r²SCAN+rVV10": -39.6, "PBEsol": -36.6, "RPBE": -35.2}, "400 °C": {"r²SCAN": -24.2, "r²SCAN+rVV10": -24.6, "PBEsol": -22.9, "RPBE": -22.2}, "800 °C": {"r²SCAN": -17.4, "r²SCAN+rVV10": -17.6, "PBEsol": -16.6, "RPBE": -16.2}}, "activation energy at 400 °C, eV": {"r²SCAN": 2.45, "r²SCAN+rVV10": 2.49, "PBEsol": 2.27, "RPBE": 2.16}, "log₁₀ D₀ at 400 °C, with D₀ in m²/s": {"r²SCAN": -5.9, "r²SCAN+rVV10": -5.9, "PBEsol": -6.0, "RPBE": -6.0}}, "log₁₀ of the permeability in the fastest direction, in atoms m⁻¹ s⁻¹": {"under Br₂": {"100 °C": {"r²SCAN": -150.7, "r²SCAN+rVV10": -149.1, "PBEsol": -139.2, "RPBE": -143.4}, "400 °C": {"r²SCAN": -75.8, "r²SCAN+rVV10": -74.8, "PBEsol": -69.4, "RPBE": -71.7}, "800 °C": {"r²SCAN": -40.9, "r²SCAN+rVV10": -40.4, "PBEsol": -36.9, "RPBE": -38.4}}, "under HBr and H₂": {"100 °C": {"r²SCAN": -158.4, "r²SCAN+rVV10": -156.6, "PBEsol": -146.7, "RPBE": -150.3}, "400 °C": {"r²SCAN": -80.2, "r²SCAN+rVV10": -79.2, "PBEsol": -73.7, "RPBE": -75.7}, "800 °C": {"r²SCAN": -43.9, "r²SCAN+rVV10": -43.3, "PBEsol": -39.8, "RPBE": -41.1}}}}, "the lowest form, in r²SCAN": {"form": "The guest is on a site of Si, 0.09 Å from its centre. Site with no atom of its own within 0.7 Å: Si (2.7 Å from the guest). An atom of Si (2.9 Å from the guest) lies off the sites, or shares one. An atom of Si (3.5 Å from the guest) lies off the sites, or shares one.", "guest's nearest atoms' distances, Å": {"W": [2.56, 2.79, 2.79, 2.8, 2.8], "Si": [2.7, 2.7, 2.73, 2.73, 2.89, 3.2, 3.22, 3.22, 3.26]}, "guest's Bader charge, e": -0.58, "guest's Bader volume, Å³": 16.5, "quanta of the guest's vibrations, meV": [23, 23, 25], "relaxation volume, Å³": 27.8, "strain energy of the fixed cell, eV": 0.22, "atoms around the guest (x y z from it, Å)": "W 0.00 -0.03 -2.56; Si 1.70 1.66 -1.27; Si -1.70 1.66 -1.27; Si 1.69 -1.72 -1.28; Si -1.69 -1.72 -1.28; W 1.74 1.67 1.40; W -1.74 1.67 1.40; W 1.71 -1.73 1.39; W -1.71 -1.73 1.39; Si 0.00 -0.75 2.79; Si 0.00 3.20 0.07; Si 3.22 -0.03 0.08; Si -3.22 -0.03 0.08; Si 0.00 -3.26 0.08; Si 0.00 1.43 3.18"}, "the highest saddle for travel within the (0 0 1) plane, in r²SCAN": {"on a hop in which": "an atom of Si moves 1.59 Å and an atom of Si moves 1.43 Å", "form": "The guest is on a site of Si, 0.38 Å from its centre. Site with no atom of its own within 0.7 Å: Si (2.8 Å from the guest). An atom of Si (2.3 Å from the guest) lies off the sites, or shares one. An atom of Si (3.5 Å from the guest) lies off the sites, or shares one.", "guest's nearest atoms' distances, Å": {"Si": [2.31, 2.57, 2.57, 2.76, 2.94, 3.0], "W": [2.53, 2.55, 2.62, 2.97]}, "guest's Bader charge, e": -0.74, "guest's Bader volume, Å³": 15.8, "quanta of the guest's vibrations, meV": [24, 26, 28], "relaxation volume, Å³": 29.2, "strain energy of the fixed cell, eV": 0.24, "atoms around the guest (x y z from it, Å)": "Si -2.07 -0.48 -0.92; W 1.30 1.66 1.41; W 1.33 -1.66 1.41; Si 1.37 1.74 -1.30; Si 1.38 -1.72 -1.32; W -0.33 0.03 -2.60; Si -0.40 -0.01 2.73; Si 2.94 -0.01 0.09; W -2.05 1.63 1.40; Si -2.01 1.84 -1.26; W -2.08 -1.68 1.41; Si -0.35 3.22 0.11; Si -0.08 -3.28 0.17; Si -1.96 -2.73 -0.87"}, "the highest saddle for travel in all three dimensions, in r²SCAN": {"on a hop in which": "the guest moves 1.88 Å and an atom of Si moves 1.6 Å", "form": "The guest lies 1.36 Å from the nearest site, which is one of Si. Sites with no atom of their own within 0.7 Å: Si (1.4 Å from the guest), Si (1.7 Å from the guest). An atom of Si (2.3 Å from the guest) lies off the sites, or shares one. An atom of Si (2.3 Å from the guest) lies off the sites, or shares one.", "guest's nearest atoms' distances, Å": {"Si": [2.27, 2.29, 2.33, 2.6], "W": [2.38, 2.87, 2.89]}, "guest's Bader charge, e": -1.01, "guest's Bader volume, Å³": 16.8, "quanta of the guest's vibrations across the path, meV": [24, 34], "relaxation volume, Å³": 33.7, "strain energy of the fixed cell, eV": 0.33, "atoms around the guest (x y z from it, Å)": "Si -0.11 2.20 0.52; Si 2.18 -0.64 -0.27; Si -2.19 -0.72 -0.34; W -0.11 1.39 -1.93; Si -0.14 -2.42 0.96; W 1.63 -0.69 2.25; W -0.14 -2.29 -1.76; W -1.84 -0.70 2.24; Si 1.75 2.72 -0.57; Si 1.42 -0.53 -2.98; Si -1.97 2.70 -0.57; Si -1.65 -0.53 -2.99; Si 3.15 1.11 0.95; Si -0.11 0.94 3.34"}, "path": {"about": "These hops can be repeated without end, with any steps between forms that differ by under 0.35 Å, which are taken to have no barrier and aren't listed. Energies here are r²SCAN's with the quicker settings, which can be 0.1 eV or more off, over form A, which is the lowest. A form with no energy wasn't fully relaxed in DFT, and its shape may be a learned potential's. A is in none of these hops, so the barrier includes their forms' height over it, and reaching them from A may cost more.", "forms": {"A": {"energy, eV": 0.0, "form": "The guest is on a site of Si, 0.09 Å from its centre. Site with no atom of its own within 0.7 Å: Si (2.7 Å from the guest). An atom of Si (2.9 Å from the guest) lies off the sites, or shares one. An atom of Si (3.5 Å from the guest) lies off the sites, or shares one.", "guest's nearest atoms' distances, Å": {"W": [2.56, 2.79, 2.79, 2.8, 2.8], "Si": [2.7, 2.7, 2.73, 2.73, 2.89, 3.2, 3.22, 3.22, 3.26]}}, "B": {"energy, eV": null, "form": "The guest is on a site of Si, 0.11 Å from its centre. An atom of Si (3.7 Å from the guest) lies off the sites, or shares one.", "guest's nearest atoms' distances, Å": {"W": [2.58, 2.65, 2.7, 2.76, 2.79], "Si": [2.61, 2.67, 2.7, 2.72, 2.74, 3.18, 3.2, 3.29, 3.31]}}, "C": {"energy, eV": 1.06, "form": "The guest is on a site of Si, 0.58 Å from its centre. An atom of Si (2.2 Å from the guest) lies off the sites, or shares one.", "guest's nearest atoms' distances, Å": {"Si": [2.25, 2.5, 2.5, 2.79, 2.8], "W": [2.47, 2.47, 2.64]}}, "D": {"energy, eV": 1.0, "form": "The guest lies 1.64 Å from the nearest site, which is one of Si.", "guest's nearest atoms' distances, Å": {"W": [2.29, 2.29], "Si": [2.31, 2.31, 2.57, 2.57, 2.77, 2.77]}}}, "hops": [{"from": "B", "to": "C", "in which": "an atom of Si moves 1.59 Å and an atom of Si moves 1.43 Å", "top, eV": 1.65}, {"from": "C", "to": "D", "top, eV": null, "note": "No saddle was shown to join these forms. The path is a learned potential's or a straight one, which DFT checked only by single points."}, {"from": "D", "to": "C", "top, eV": null, "note": "No saddle was shown to join these forms. The path is a learned potential's or a straight one, which DFT checked only by single points."}, {"from": "C", "to": "B", "in which": "an atom of Si moves 1.59 Å and an atom of Si moves 1.43 Å", "top, eV": 1.65}, {"from": "B", "to": "B", "top, eV": null, "note": "No saddle was shown to join these forms. The path is a learned potential's or a straight one, which DFT checked only by single points."}]}, "notes_on_the_results": {"doubts": ["Vacancies' energies converge slowly with the cell's size in MoSi₂ and WSi₂. ", "In the lowest interstitial at least one of the host's atoms has left its own site, which may take a high barrier. The values assume that such an atom stays near, though it may go off altogether and leave the guest with a vacancy. By the quicker settings, the guest in the undisturbed crystal lies about 1.0 eV higher, and would have a higher solution energy, a stronger binding to vacancies and perhaps a lower barrier, by up to that much.", "The fixed cell holds 0.33 eV of strain with the highest saddle of a further direction, and in a larger one its energy would probably be lower by half of that or more.", "At a limiting saddle it's mostly the host's atoms that move, so its prefactor assumes a quantum of 20 meV for them."]}, "run_times": ["a perfect crystal, relaxed in r²SCAN in VASP, 4 runs (1 to 3 atoms): 74 to 657 s each on 32 vCPUs (AMD EPYC, Intel Xeon).", "a perfect crystal, relaxed in PBEsol in VASP, 3 runs (1 to 3 atoms): 35 to 256 s each on 32 vCPUs (AMD EPYC).", "a perfect crystal, relaxed in RPBE in VASP, 3 runs (1 to 3 atoms): 33 to 394 s each on 32 vCPUs (AMD EPYC, Intel Xeon).", "a perfect crystal, relaxed in r²SCAN+rVV10 in VASP, 3 runs (1 to 3 atoms): 73 to 430 s each on 32 vCPUs (AMD EPYC).", "a reference gas, relaxed in r²SCAN in VASP, with its vibrations, 3 runs (2 atoms): 171 to 225 s each on 16 vCPUs (AMD EPYC).", "a reference gas, relaxed in PBEsol in VASP, with its vibrations, 3 runs (2 atoms): 78 to 195 s each on 16 vCPUs (AMD EPYC).", "a reference gas, relaxed in RPBE in VASP, with its vibrations, 3 runs (2 atoms): 80 to 177 s each on 16 vCPUs (AMD EPYC).", "a reference gas, relaxed in r²SCAN+rVV10 in VASP, with its vibrations, 3 runs (2 atoms): 389 to 766 s each on 16 vCPUs (AMD EPYC).", "single points in r²SCAN and r²SCAN+rVV10 in VASP, with Bader charges by critic2, and r²SCAN's levels on the fine mesh, 7 runs (192 to 193 atoms): 6,488 to 20,947 s each on 32 vCPUs (AMD EPYC, Intel Xeon).", "a PBEsol single point in VASP, on the coarse mesh, 7 runs (192 to 193 atoms): 1,617 to 3,051 s each on 16 vCPUs (AMD EPYC, Intel Xeon).", "a RPBE single point in VASP, on the coarse mesh, 7 runs (192 to 193 atoms): 1,712 to 2,993 s each on 16 vCPUs (AMD EPYC, Intel Xeon).", "a search for forms and paths with the learned potential PET-OMat-S 1.0, which only proposes structures (193 atoms): 1,307 s on 8 vCPUs (Intel Xeon).", "a search for forms and paths with the learned potential PET-MAD-S 1.6, which only proposes structures (193 atoms): 1,809 s on 8 vCPUs (AMD EPYC).", "the choice of the next runs, with any further paths from the learned potential PET-OMat-S 1.0, 9 runs: 2 to 5 s each on 4 vCPUs (AMD EPYC).", "a r²SCAN single point in VASP, to screen a proposed structure, 38 runs (193 atoms): 1,163 to 3,653 s each on 16 vCPUs (AMD EPYC, Intel Xeon).", "a r²SCAN relaxation in VASP, with the guest's force constants, 3 runs (193 atoms): 4,119 to 12,752 s each on 32 vCPUs (AMD EPYC).", "a r²SCAN search for a saddle in VASP, with the guest's force constants and a descent to its ends, 7 runs (193 atoms): 3,789 to 16,076 s each on 32 vCPUs (AMD EPYC, Intel Xeon).", "PBEsol single points in VASP, with and without spin, 2 runs (193 atoms): 2,931 to 4,007 s each on 16 vCPUs (Intel Xeon)."]}